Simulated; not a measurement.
{"series": "Adsorption of the disubstituted silanes, SiH2X2, on fluorinated bixbyite In₂O₃(111), with 3.4 bridging F per nm²", "what_changes": "the group X", "about": "These values are gathered from the members' own records, and the series may have further members that aren't given here. A pair of members is compared in the methods that have both. The methods disagree on it if two put it in opposite orders, each by more than any stated margin, and it's otherwise too close to tell if one is within that margin. Signs are counted likewise. A percentage is null where the mean size is within the margin. Agreement between methods doesn't show that they're right.", "quantities": [{"quantity": "adsorption energy, in eV", "methods_and_checks": ["Plane-wave PAW DFT, with one adsorbate in a periodic slab's cell. A learned potential proposed the poses, r²SCAN+rVV10 relaxed the best, and the other functionals took its lowest structure, which they relaxed again on metals and left as it was elsewhere, so another form may be lower in them. Each value is for the lowest structure found in which the adsorbate stays whole, counted from the clean slab and the free adsorbate, and is negative for binding. A member that reacted in every start, or in effect in its lowest structure, is missing. Reactions weren't searched for and no barrier was calculated, so a member with no remark on a lower product may be only metastable too. Members can also differ in their cell, as each one's coverage shows, and unlike surfaces in their slab's thickness and in how fully they're ended."], "members": [{"member": "SiH2Cl2", "note": "0.6 per nm²; Si bonded to the surface's F at 1.62 Å, with 1 Si–Cl bond much stretched, with 1 In–F bond of the slab opened; the search also met a lower product of a reaction, at -1.82 eV in r²SCAN+rVV10; its class is unchecked against measurements; its own record has a doubt", "r²SCAN+rVV10": -1.5, "rev-vdW-DF2": -1.12, "RPBE-D3": -0.87, "HSE06-D3": -1.58, "ωB97M-V": -1.47}, {"member": "SiH2I2", "note": "0.6 per nm²; Si bonded to the surface's F at 1.61 Å, with 1 I–Si bond much stretched, with 1 In–F bond of the slab opened; the search also met a lower product of a reaction, at -2.57 eV in r²SCAN+rVV10; its class is unchecked against measurements; its own record has a doubt", "r²SCAN+rVV10": -1.91, "rev-vdW-DF2": -1.54, "RPBE-D3": -1.36, "HSE06-D3": -2.16, "ωB97M-V": -1.9}, {"member": "SiH2(NEt2)2", "note": "0.6 per nm²; Si bonded to the surface's O at 1.73 Å, with 1 In–F bond of the slab opened; the search also met a lower product of a reaction, at -2.60 eV in r²SCAN+rVV10; that product may have a partly filled band, so its energy may depend more than usual on the coverage; its class is unchecked against measurements; its own record has a doubt", "r²SCAN+rVV10": -1.96, "rev-vdW-DF2": -1.47, "RPBE-D3": -1.28, "HSE06-D3": -2.03, "ωB97M-V": -1.93}, {"member": "SiH2(NHtBu)2", "note": "0.6 per nm²; Si bonded to the surface's O at 1.73 Å, hydrogen-bonded; the search also met a lower product of a reaction, at -2.70 eV in r²SCAN+rVV10; that product may have a partly filled band, so its energy may depend more than usual on the coverage; its class is unchecked against measurements; its own record has a doubt", "r²SCAN+rVV10": -2.13, "rev-vdW-DF2": -1.61, "RPBE-D3": -1.41, "HSE06-D3": -2.23, "ωB97M-V": -2.1}], "agreement": {"margin": 0.05, "all methods": {"on_each_member's_sign": {"agree": 4, "disagree": 0}, "on_each_pair's_order": {"agree": 4, "disagree": 0, "too_close_to_tell": 2}}, "rev-vdW-DF2 against r²SCAN+rVV10": {"on_each_member's_sign": {"agree": 4, "disagree": 0}, "on_each_pair's_order": {"agree": 5, "disagree": 0, "too_close_to_tell": 1}, "mean_difference": 0.44, "mean_absolute_difference_as_percent_of_the_mean_size": 23.5, "mean_absolute_difference_in_changes_between_members_as_percent_of_their_mean_size": 28.9}, "RPBE-D3 against r²SCAN+rVV10": {"on_each_member's_sign": {"agree": 4, "disagree": 0}, "on_each_pair's_order": {"agree": 4, "disagree": 0, "too_close_to_tell": 2}, "mean_difference": 0.645, "mean_absolute_difference_as_percent_of_the_mean_size": 34.4, "mean_absolute_difference_in_changes_between_members_as_percent_of_their_mean_size": 28.9}, "HSE06-D3 against r²SCAN+rVV10": {"on_each_member's_sign": {"agree": 4, "disagree": 0}, "on_each_pair's_order": {"agree": 5, "disagree": 0, "too_close_to_tell": 1}, "mean_difference": -0.125, "mean_absolute_difference_as_percent_of_the_mean_size": 6.7, "mean_absolute_difference_in_changes_between_members_as_percent_of_their_mean_size": 28.9}, "ωB97M-V against r²SCAN+rVV10": {"on_each_member's_sign": {"agree": 4, "disagree": 0}, "on_each_pair's_order": {"agree": 5, "disagree": 0, "too_close_to_tell": 1}, "mean_difference": 0.025, "mean_absolute_difference_as_percent_of_the_mean_size": 1.3, "mean_absolute_difference_in_changes_between_members_as_percent_of_their_mean_size": 3.1}}}]}